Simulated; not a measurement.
{"material": "P4/mmm MnIr(112) on Pnnm PtO₂(010)", "family": "metals on semiconductors and insulators", "design": {"substrate": "PtO2", "film": "MnIr", "fit": 1}, "method": "One abrupt interface between two stoichiometric slabs in vacuum, at 0 K, with the film strained to the substrate. Indices are on the axes of each space group's standard setting. Each crystal was relaxed beforehand in r²SCAN+rVV10 in VASP. The learned potential PET-MAD ranked its faces and endings, and with D3 chose the arrangement, and but for magnetic metals and some other magnets set the film's thinning and inner displacements and each slab's far face, which DFT holds as they are. r²SCAN+rVV10 in our DFT code (PAW, 480 eV, dipole correction) relaxed up to 6 Å on each side of the interface, and the same atoms of each slab alone, for up to three pairs of endings. The values are those of the pair with the highest work of separation less the cost of its two cuts, which is the potential's less what the bare slabs gain in DFT. Band edges are those of the unstrained bulk crystals in HSE06, plus any spin–orbit shift from r²SCAN in VASP, lined up by the atoms' potentials in each slab's middle, and followed to the interface along any field there.", "check_against_measurements": {"summary": "The barriers were compared with published measurements on 249 pairs, whatever face was measured and with a pair's two barriers related by its measured gap, and were 0.45 eV off for electrons and 0.53 for holes (root mean square), with the largest misses on wide gaps. Their differences between two substrates under one metal beat predicting none, though for electrons only narrowly without the gaps of over 5 eV, but those between two metals on one substrate didn't: they were 0.44 eV off against 0.38, though 70% of those measured at 0.2 eV or more had the right sign. The works were compared with those of 62 pairs, mostly from liquid drops on ceramics or glass and then raised by 28% (the median by which the solid metals' calculated surface energies exceed their liquids' measured surface tensions), and were 0.76 J/m² too high on average, most of all on nitrides, SiC and diamond, and their differences were worse than predicting none (1.04 against 0.54 J/m²). The dipole is unchecked. Where two metals' barriers were calculated to differ by 0.65 eV or more, the measured difference was typically a third of that, so a ranking of metals is the calculation's, and may not hold in real contacts. The 25 electron barriers that were calculated at 0.6 eV or less, with 1.5 eV or more for holes, were 0.5 eV too low on average. About a fifth of the library was added after this comparison: most of its magnets, ordered alloys and semimetals, every crystal of over 24 atoms, and those with Pr, Nd or a noble gas. Eleven electron barriers with those metals, seven of them Cr's, were then 0.77 eV off, or 0.43 without Cr on BN, which was 2.2 eV too low. Three more were stopped unfinished.", "properties": {"electron barrier": {"bar": "missed, with an error in a change of substrate of 0.63 eV, against a bar of 0.40 and 1.31 for predicting no change", "least_change_taken_as_resolved": "0.65 eV"}, "hole barrier": {"bar": "missed, with an error in a change of substrate of 0.80 eV, against a bar of 0.40 and 1.71 for predicting no change", "least_change_taken_as_resolved": "0.8 eV"}}, "failed": {"a barrier's change between two metals on one substrate": "an error of 0.44 eV, against a bar of 0.40 and 0.38 for predicting no change", "work of separation": "an error in a change of 1.04 J/m², against a bar of 0.45 and 0.54 for predicting no change"}}, "known_limit": "Against measurements of liquid metals on crystals with a gap, this method's works of separation did worse than predicting no change. They are those of ideal, clean faces, and can be many times the measured ones, above all on diamond, SiC and nitrides.", "warnings": ["r²SCAN often makes a magnetic metal's moments too large, as it may MnIr's.", "Nothing tests how far the two crystals would react in time, or whether this interface could be grown. Other faces, endings or oxygen contents can give very different values."], "caution": "Some of these results are doubtful; see the notes after them.", "substrate": {"formula": "PtO2", "space_group": "Pnnm", "lattice_lengths_A": [4.501, 4.525, 3.154], "face": "(010)", "cells_in_the_ending": 1, "outer_planes_before_relaxing": "O, Pt at 1.1 Å, O₂ at 2.2 Å (the cut goes through a plane of O₂, and leaves it partly filled, with O)", "on_the_relaxed_bare_face": "each element's outermost atom lies at a depth of 0.0 Å for O and 1.1 Å for Pt", "hse06_gap_eV": 2.11, "r2scan_rvv10_gap_without_spin_orbit_coupling_eV": 0.87, "spin_orbit_coupling_included": true, "bare_ionisation_energy_eV": 8.48, "bare_electron_affinity_eV": 6.36}, "film": {"formula": "MnIr", "space_group": "P4/mmm", "lattice_lengths_A": [2.728, 2.728, 3.598], "face": "(112)", "cells_in_the_ending": 1, "outer_planes_before_relaxing": "MnIr, MnIr at 1.3 Å, MnIr at 2.6 Å", "on_the_relaxed_bare_face": "each element's outermost atom lies at a depth of 0.0 Å for Mn and 0.2 Å for Ir", "note": "The lattice lengths are the unstrained crystal's, and the bare levels the strained film's.", "bare_work_function_eV": 4.3}, "fit": "2 cells of MnIr(112) on 3 of PtO₂(010), with [11-1] along [101], in 42.6 Å² and 126 atoms; the film is strained by +4.2% and +0.4% in the plane and −2.5% along its normal", "values": {"electron_barrier_eV": 1.13, "hole_barrier_eV": 0.99, "work_of_separation_J_per_m2": 3.57, "shortest_distance_across_A": 1.86, "interface_dipole_eV": -3.2}, "standard_errors": {}, "definitions": {"electron_barrier_eV": "The substrate's conduction edge less the Fermi level.", "hole_barrier_eV": "The Fermi level less the substrate's valence edge.", "work_of_separation_J_per_m2": "The energy to part the interface into two relaxed slabs, with the film still strained.", "shortest_distance_across_A": "The shortest distance between an atom of the substrate and one of the film.", "interface_dipole_eV": "How far joining raises the film's levels against the substrate's, from where a common vacuum level puts them."}, "search": ["the learned potential PET-MAD, with D3's dispersion, relaxed 32 placings, and has a work of separation of 5.25 J/m² for this one", "PtO₂ ends, before relaxing and in one cell of its face, in O, Pt at 1.1 Å, O₂ at 2.2 Å (the cut goes through a plane of O₂, and leaves it partly filled, with O)", "MnIr ends, before relaxing and in one cell of its face, in MnIr, MnIr at 1.3 Å, MnIr at 2.6 Å", "MnIr's (112) is (101) on the fcc-like axes that are often used for it", "the potential has no spin, and was given V in place of Mn", "in the search, magnetic MnIr kept its bulk's structure throughout"], "other_endings": [], "bonding": "shortest distance across 1.86 Å (Mn–O, the film's atom first); contacts within 1.17 times their covalent radii and 0.7 Å of both atoms' shortest: Mn–O 14.1 per nm² at 1.86–1.97 Å, Ir–O 7.0 per nm² at 1.99–2.41 Å, Mn–Pt 4.7 per nm² at 2.44–2.52 Å, Ir–Pt 9.4 per nm² at 2.60–2.86 Å", "magnetism": ["bulk MnIr is antiferromagnetic, with 3.4 µB on Mn, which came lowest from 6 collinear starts in VASP's r²SCAN before it was relaxed, by 252 meV for each magnetic atom; longer and non-collinear orders weren't tried, and the real crystal's may differ", "in our DFT code's spheres, which differ from VASP's, its magnetic atoms nearest the interface have 3.0 µB on Mn, against 4.0 µB on Mn at the bare face; inside the slab they have 3.4 µB on Mn", "MnIr's cells are counted as magnetic ones, and its slab's moments needn't cancel", "with spins started as in the bulk, the joined cell has 7.3 µB, and its parts 7.7"], "moments_of_the_structures_atoms_bohr_magnetons": [0.26, -0.03, 0.02, -0.08, -0.04, -0.02, 0.0, 0.0, 0.0, -0.0, -0.0, 0.0, 0.0, 0.0, 0.0, 0.0, -0.0, -0.0, 0.0, 0.0, -0.0, 0.0, 0.0, -0.0, -0.01, -0.0, 0.03, 0.0, 0.08, 0.02, 0.26, -0.03, 0.02, -0.08, -0.04, -0.02, 0.0, 0.0, 0.0, -0.0, -0.0, 0.0, 0.0, 0.0, 0.0, 0.0, -0.0, 0.0, 0.0, -0.0, 0.0, -0.0, -0.0, -0.0, 0.0, -0.01, -0.11, -0.07, -0.1, -0.06, 0.26, -0.03, 0.02, -0.08, -0.04, -0.02, 0.0, 0.0, 0.0, -0.0, -0.0, 0.0, 0.0, 0.0, 0.0, 0.0, -0.0, 0.0, 0.0, -0.0, -0.0, 0.0, 0.0, -0.0, -0.01, -0.02, -0.06, -0.01, -0.08, 0.02, 3.99, 0.01, -3.62, 0.05, 3.41, -0.02, -3.45, 0.01, 3.44, -0.04, -3.42, 0.05, 3.41, 0.01, -2.98, 0.02, 2.95, 0.1, 3.99, 0.02, -3.61, 0.05, 3.42, -0.04, -3.47, -0.02, 3.43, -0.03, -3.41, 0.01, 3.42, -0.02, -2.95, 0.04, 2.98, -0.05], "structure": {"cell_A": [[3.154, 4.501, 0.0], [-6.309, 4.501, 0.0], [0.0, 0.0, 48.0]], "symbols": "O Pt O O Pt O O Pt O O Pt O O Pt O O Pt O O Pt O O Pt O O Pt O O Pt O O Pt O O Pt O O Pt O O Pt O O Pt O O Pt O O Pt O O Pt O O Pt O O Pt O O Pt O O Pt O O Pt O O Pt O O Pt O O Pt O O Pt O O Pt O O Pt O O Pt O Mn Ir Mn Ir Mn Ir Mn Ir Mn Ir Mn Ir Mn Ir Mn Ir Mn Ir Mn Ir Mn Ir Mn Ir Mn Ir Mn Ir Mn Ir Mn Ir Mn Ir Mn Ir", "substrate_atoms": 90, "positions_from_the_learned_potential_A": [[-3.16, 7.17, 7.15], [-1.58, 6.72, 8.24], [-3.16, 6.11, 9.32], [-4.73, 3.91, 9.28], [-3.16, 4.5, 10.45], [-1.58, 5.13, 11.53], [-3.15, 7.39, 11.62], [-1.58, 6.75, 12.69], [-3.15, 6.12, 13.78], [-4.73, 3.87, 13.87], [-3.15, 4.5, 14.96], [-1.58, 5.13, 16.04], [-3.15, 7.38, 16.14], [-1.58, 6.75, 17.22], [-3.15, 6.12, 18.3], [-4.73, 3.87, 18.4], [-3.15, 4.5, 19.48], [-1.58, 5.13, 20.57], [-3.15, 7.38, 20.66], [-1.58, 6.75, 21.74], [-3.15, 6.12, 22.83], [-4.73, 3.87, 22.92], [-3.16, 4.52, 24.0], [-1.59, 5.22, 25.05], [-3.14, 7.43, 25.2], [-1.58, 6.82, 26.31], [-3.16, 6.13, 27.36], [-4.65, 3.76, 27.8], [-2.89, 4.33, 28.77], [-1.52, 6.4, 30.42], [-0.0, 2.66, 7.15], [-4.73, 6.72, 8.24], [-0.0, 1.61, 9.32], [1.58, 3.91, 9.28], [-0.0, 0.0, 10.45], [-4.73, 5.13, 11.53], [-0.0, 2.89, 11.62], [1.58, 2.25, 12.69], [0.0, 1.62, 13.78], [1.58, 3.87, 13.87], [0.0, 0.0, 14.96], [-4.73, 5.13, 16.04], [-0.0, 2.88, 16.14], [1.58, 2.25, 17.22], [0.0, 1.62, 18.3], [1.58, 3.87, 18.4], [0.0, 0.0, 19.48], [-4.73, 5.13, 20.57], [-0.0, 2.88, 20.66], [1.58, 2.25, 21.74], [0.0, 1.62, 22.83], [1.58, 3.87, 22.92], [-6.3, 4.5, 24.0], [-4.73, 5.13, 25.09], [0.01, 2.9, 25.14], [-4.72, 6.77, 26.25], [0.0, 1.6, 27.24], [1.58, 3.82, 27.4], [-6.26, 4.5, 28.63], [1.57, 2.81, 30.14], [-3.16, 2.66, 7.15], [-1.58, 2.21, 8.24], [-0.0, 6.11, 9.32], [-1.58, 3.91, 9.28], [-0.0, 4.5, 10.45], [1.58, 5.13, 11.53], [-3.15, 2.89, 11.62], [-1.58, 2.25, 12.69], [-0.0, 6.12, 13.78], [-1.58, 3.87, 13.87], [0.0, 4.5, 14.96], [1.58, 5.13, 16.04], [-3.15, 2.88, 16.14], [-1.58, 2.25, 17.22], [-0.0, 6.12, 18.3], [-1.58, 3.87, 18.4], [0.0, 4.5, 19.48], [1.58, 5.13, 20.57], [-3.15, 2.88, 20.66], [-1.58, 2.25, 21.74], [-0.0, 6.12, 22.83], [-1.58, 3.87, 22.92], [-0.01, 4.51, 23.99], [1.58, 5.11, 25.05], [-3.18, 2.91, 25.16], [-1.58, 2.22, 26.17], [0.0, 6.1, 27.26], [-1.63, 3.81, 27.26], [-0.18, 4.34, 28.39], [1.41, 5.28, 29.35], [-0.29, 4.75, 40.85], [-1.87, 2.5, 40.85], [-1.03, 7.08, 39.57], [-2.6, 4.83, 39.57], [-1.76, 2.66, 38.29], [-0.18, 4.91, 38.29], [-2.49, 4.99, 37.01], [-0.92, 7.24, 37.01], [-0.07, 5.06, 35.72], [-1.65, 2.81, 35.72], [-3.96, 2.89, 34.44], [-2.38, 5.14, 34.44], [-1.54, 2.97, 33.16], [0.04, 5.22, 33.16], [-2.27, 5.3, 31.88], [-3.85, 3.05, 31.88], [0.15, 5.38, 30.59], [-1.43, 3.13, 30.59], [-3.45, 7.0, 40.85], [-5.02, 4.75, 40.85], [2.13, 4.83, 39.57], [0.55, 2.58, 39.57], [-4.91, 4.91, 38.29], [-3.34, 7.16, 38.29], [0.66, 2.74, 37.01], [2.24, 4.99, 37.01], [-3.23, 7.32, 35.72], [-4.8, 5.06, 35.72], [-0.81, 0.64, 34.44], [0.77, 2.89, 34.44], [-4.69, 5.22, 33.16], [-3.12, 7.47, 33.16], [0.88, 3.05, 31.88], [-0.7, 0.8, 31.88], [-3.01, 7.63, 30.59], [-4.58, 5.38, 30.59]], "relaxed_positions_A": [[-3.16, 7.17, 7.15], [-1.58, 6.72, 8.24], [-3.16, 6.11, 9.32], [-4.73, 3.91, 9.28], [-3.16, 4.5, 10.45], [-1.58, 5.13, 11.53], [-3.15, 7.39, 11.62], [-1.58, 6.75, 12.69], [-3.15, 6.12, 13.78], [-4.73, 3.87, 13.87], [-3.15, 4.5, 14.96], [-1.58, 5.13, 16.04], [-3.15, 7.38, 16.14], [-1.58, 6.75, 17.22], [-3.15, 6.12, 18.3], [-4.73, 3.87, 18.4], [-3.15, 4.5, 19.48], [-1.58, 5.13, 20.57], [-3.15, 7.38, 20.66], [-1.58, 6.75, 21.74], [-3.15, 6.12, 22.83], [-4.73, 3.87, 22.92], [-3.16, 4.5, 24.01], [-1.58, 5.19, 25.06], [-3.14, 7.41, 25.19], [-1.59, 6.8, 26.3], [-3.16, 6.15, 27.36], [-4.65, 3.8, 27.67], [-2.92, 4.1, 28.84], [-1.4, 6.23, 30.49], [-0.0, 2.66, 7.15], [-4.73, 6.72, 8.24], [-0.0, 1.61, 9.32], [1.58, 3.91, 9.28], [-0.0, 0.0, 10.45], [-4.73, 5.13, 11.53], [-0.0, 2.89, 11.62], [1.58, 2.25, 12.69], [0.0, 1.62, 13.78], [1.58, 3.87, 13.87], [0.0, 0.0, 14.96], [-4.73, 5.13, 16.04], [0.0, 2.88, 16.14], [1.58, 2.25, 17.22], [0.0, 1.62, 18.3], [1.58, 3.87, 18.4], [0.0, 0.0, 19.48], [-4.73, 5.13, 20.57], [0.0, 2.88, 20.66], [1.58, 2.25, 21.74], [0.0, 1.62, 22.83], [1.58, 3.87, 22.92], [-6.3, 4.5, 24.0], [-4.73, 5.13, 25.09], [0.0, 2.89, 25.16], [-4.71, 6.78, 26.26], [0.01, 1.66, 27.3], [1.6, 3.87, 27.35], [-6.27, 4.46, 28.58], [1.58, 2.46, 30.03], [-3.16, 2.66, 7.15], [-1.58, 2.21, 8.24], [-0.0, 6.11, 9.32], [-1.58, 3.91, 9.28], [-0.0, 4.5, 10.45], [1.58, 5.13, 11.53], [-3.15, 2.89, 11.62], [-1.58, 2.25, 12.69], [0.0, 6.12, 13.78], [-1.58, 3.87, 13.87], [0.0, 4.5, 14.96], [1.58, 5.13, 16.04], [-3.15, 2.88, 16.14], [-1.58, 2.25, 17.22], [0.0, 6.12, 18.3], [-1.58, 3.87, 18.4], [0.0, 4.5, 19.48], [1.58, 5.13, 20.57], [-3.15, 2.88, 20.66], [-1.58, 2.25, 21.74], [0.0, 6.12, 22.83], [-1.58, 3.87, 22.92], [-0.01, 4.5, 23.99], [1.58, 5.12, 25.05], [-3.17, 2.89, 25.16], [-1.58, 2.23, 26.2], [-0.01, 6.12, 27.3], [-1.65, 3.82, 27.31], [-0.15, 4.35, 28.4], [1.49, 5.32, 29.32], [-0.23, 4.49, 40.92], [-1.81, 2.24, 40.92], [-0.96, 6.82, 39.64], [-2.54, 4.57, 39.64], [-1.7, 2.4, 38.36], [-0.12, 4.65, 38.36], [-2.43, 4.73, 37.08], [-0.85, 6.98, 37.08], [-0.01, 4.81, 35.79], [-1.59, 2.56, 35.79], [-3.9, 2.65, 34.47], [-2.32, 4.88, 34.45], [-1.44, 2.74, 33.14], [0.11, 4.97, 33.24], [-2.2, 5.01, 31.76], [-3.73, 2.94, 31.94], [0.27, 5.21, 30.73], [-1.37, 2.89, 30.53], [-3.38, 6.75, 40.92], [-4.96, 4.49, 40.92], [2.19, 4.57, 39.64], [0.61, 2.32, 39.64], [-4.85, 4.65, 38.36], [-3.27, 6.9, 38.36], [0.72, 2.48, 37.08], [2.3, 4.73, 37.08], [-3.16, 7.06, 35.79], [-4.74, 4.81, 35.79], [-0.73, 0.4, 34.46], [0.84, 2.64, 34.46], [-4.63, 5.0, 33.19], [-3.04, 7.21, 33.18], [0.94, 2.83, 31.79], [-0.64, 0.55, 31.92], [-2.94, 7.4, 30.44], [-4.62, 5.06, 30.58]], "largest_force_eV_per_A": 0.049}, "notes_on_the_results": {"warnings": ["The slab of PtO₂ carries a field, by which its levels are put 0.17 eV higher at the interface than in its middle. The values are less sure for that.", "Alone, the slab of PtO₂ has states deep in its gap, as a face that isn't fully reconstructed does. Its bare levels, the dipole and the work may therefore be far from a real surface's, and so may the line-up where the crystals hardly bond.", "The joined cell has rearranged, moving an atom of O in PtO₂ by 1.9 Å, and another search could end elsewhere.", "The crystals have begun to react or mix, and the values include that. These atoms have lost at least half of their shortest bonds to their own crystal, and are bonded to the other: 2 O of PtO₂ (from Pt to Mn)."]}, "run_times": ["structure search with the learned potential PET-MAD and D3 (126 atoms): 444 s on 16 vCPUs (AMD EPYC).", "r²SCAN+rVV10 potentials and edges of a bulk crystal in our DFT code (6 atoms): 5 s on 16 vCPUs (AMD EPYC).", "HSE06 band edges of a bulk crystal in our DFT code (6 atoms): 6 s on 16 vCPUs (AMD EPYC).", "r²SCAN+rVV10 relaxation of a slab in our DFT code, 4 runs (36 to 126 atoms): 114 to 3,845 s each on 16 vCPUs (AMD EPYC, Intel Xeon).", "r²SCAN+rVV10 single point of a slab in our DFT code (126 atoms): 484 s on 60 vCPUs (Intel Xeon).", "r²SCAN+rVV10 single point of a slab in our DFT code, 2 runs (36 to 90 atoms): 51 to 121 s each on 16 vCPUs (AMD EPYC)."]}